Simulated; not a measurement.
{"material": "Pnma CuSbS₂(001) on P2₁/c SrNb₂O₆(011)", "family": "junctions of semiconductors and insulators", "design": {"substrate": "SrNb2O6", "film": "CuSbS2", "fit": 1}, "method": "One abrupt interface between two stoichiometric slabs in vacuum, at 0 K, with the film strained to the substrate. Indices are on the axes of each space group's standard setting. Each crystal was relaxed beforehand in r²SCAN+rVV10 in VASP. The learned potential PET-MAD ranked its faces and endings, and with D3 chose the arrangement, and but for magnetic metals and some other magnets set the film's thinning and inner displacements and each slab's far face, which DFT holds as they are. r²SCAN+rVV10 in our DFT code (PAW, 480 eV, dipole correction) relaxed up to 6 Å on each side of the interface, and the same atoms of each slab alone, for up to three pairs of endings. The values are those of the pair with the highest work of separation less the cost of its two cuts, which is the potential's less what the bare slabs gain in DFT. Band edges are those of the unstrained bulk crystals in HSE06, plus any spin–orbit shift from r²SCAN in VASP, lined up by the atoms' potentials in each slab's middle, and followed to the interface along any field there.", "check_against_measurements": {"summary": "The valence offsets were compared with published measurements on 103 pairs, whatever face was measured, and the conduction offsets on 40, many of them derived from measured gaps. They were 0.91 and 0.93 eV off (root mean square). Half of the valence offsets were within 0.38 eV, but 19 missed by over 1 eV, and the worst by 3.9 eV. Sorted afterwards, those with a face that is said to be made neutral by a partly filled plane, or with a warning of a field, did no better than predicting no change, and those with a gap of over 6 eV were about 1.2 eV off. The work and the dipole are unchecked. About a fifth of the library was added after this comparison: most of its magnets, ordered alloys and semimetals, every crystal of over 24 atoms, and those with Pr, Nd or a noble gas.", "properties": {"valence offset": {"bar": "missed, with a mean error in a change of 0.92 eV, against a bar of 0.35 and 1.76 for predicting no change", "least_change_taken_as_resolved": "0.95 eV"}, "conduction offset": {"bar": "missed, with a mean error in a change of 0.70 eV, against a bar of 0.35 and 1.42 for predicting no change", "least_change_taken_as_resolved": "0.95 eV"}}}, "warnings": ["Only those faces of SrNb₂O₆ that have small cells were tried, so it may have one of lower energy.", "Nothing tests how far the two crystals would react in time, or whether this interface could be grown. Other faces, endings or oxygen contents can give very different values."], "caution": "Some of these results are doubtful; see the notes after them.", "substrate": {"formula": "SrNb2O6", "space_group": "P2_1/c", "lattice_lengths_A": [7.688, 5.586, 11.003], "face": "(011)", "cells_in_the_ending": 1, "outer_planes_before_relaxing": "Sr, SrO₂ at 0.4 Å, O₃ at 1.2 Å, Nb₂O₅ at 1.6 Å (the cut goes through a plane of Sr₂, and leaves it partly filled, with Sr)", "on_the_relaxed_bare_face": "each element's outermost atom lies at a depth of 0.0 Å for O, 0.0 Å for Sr and 1.3 Å for Nb", "hse06_gap_eV": 4.51, "r2scan_rvv10_gap_without_spin_orbit_coupling_eV": 3.51, "spin_orbit_coupling_included": true, "bare_ionisation_energy_eV": 6.38, "bare_electron_affinity_eV": 1.87}, "film": {"formula": "CuSbS2", "space_group": "Pnma", "lattice_lengths_A": [6.042, 3.769, 14.415], "face": "(001)", "cells_in_the_ending": 1, "outer_planes_before_relaxing": "CuS, S at 1.2 Å, Sb at 1.7 Å", "on_the_relaxed_bare_face": "each element's outermost atom lies at a depth of 0.0 Å for S, 0.8 Å for Cu and 1.5 Å for Sb", "note": "The lattice lengths are the unstrained crystal's, and the bare levels the strained film's.", "hse06_gap_eV": 1.64, "r2scan_rvv10_gap_without_spin_orbit_coupling_eV": 1.0, "spin_orbit_coupling_included": true, "bare_ionisation_energy_eV": 6.22, "bare_electron_affinity_eV": 4.58}, "fit": "4 cells of CuSbS₂(001) on 1 of SrNb₂O₆(011), with [010] along [100], in 94.9 Å² and 272 atoms; the film is strained by +2.3% and +1.8% in the plane and −1.8% along its normal", "values": {"valence_offset_eV": 1.36, "conduction_offset_eV": -1.51, "work_of_separation_J_per_m2": 0.61, "shortest_distance_across_A": 1.97, "interface_dipole_eV": 1.21, "alignment": "straddling (type I), with the lower conduction edge in CuSbS₂ and the higher valence edge in CuSbS₂"}, "standard_errors": {}, "definitions": {"valence_offset_eV": "The film's valence edge less the substrate's.", "conduction_offset_eV": "The film's conduction edge less the substrate's.", "work_of_separation_J_per_m2": "The energy to part the interface into two relaxed slabs, with the film still strained.", "shortest_distance_across_A": "The shortest distance between an atom of the substrate and one of the film.", "interface_dipole_eV": "How far joining raises the film's levels against the substrate's, from where a common vacuum level puts them."}, "search": ["the learned potential PET-MAD, with D3's dispersion, relaxed 64 placings of 4 pairs of endings, and has a work of separation of 0.64 J/m² for this one", "SrNb₂O₆ ends, before relaxing and in one cell of its face, in Sr, SrO₂ at 0.4 Å, O₃ at 1.2 Å, Nb₂O₅ at 1.6 Å (the cut goes through a plane of Sr₂, and leaves it partly filled, with Sr)", "CuSbS₂ ends, before relaxing and in one cell of its face, in CuS, S at 1.2 Å, Sb at 1.7 Å"], "other_endings": ["in the same DFT with SrNb₂O₆ ending in another arrangement of the same planes, which ranks 0.05 J/m² behind: valence offset +1.43 eV, conduction offset −1.44 eV, dipole +1.42 eV and work of separation 0.61 J/m², with a bare ionisation energy of 6.23 eV for SrNb₂O₆ and Cu–O nearest across (its joined cell's furthest atom, of Sr, moved 1.07 Å)", "in the same DFT with CuSbS₂ ending in Sb, S at 0.5 Å, CuS at 1.6 Å, which ranks 0.06 J/m² behind: valence offset +2.52 eV, conduction offset −0.35 eV, dipole +1.23 eV and work of separation 0.58 J/m², with a bare ionisation energy of 5.09 eV for CuSbS₂ and Sb–O nearest across (its joined cell's furthest atom, of O, moved 0.48 Å)"], "bonding": "shortest distance across 1.97 Å (Cu–O, the film's atom first); contacts within 1.17 times their covalent radii and 0.7 Å of both atoms' shortest: Cu–O 2.1 per nm² at 1.97 Å, S–Sr 6.3 per nm² at 3.14–3.49 Å", "structure": {"cell_A": [[7.688, 0.0, 0.0], [0.068, 12.339, 0.0], [0.0, 0.0, 61.44]], "symbols": "Sr O Sr O O O O O O O Nb Nb O O Nb O Nb O O Nb O Nb O O Nb Nb O O O O O O O Sr O Sr Sr O Sr O O O O O O O Nb Nb O O Nb O Nb O O Nb O Nb O O Nb Nb O O O O O O O Sr O Sr Sr O Sr O O O O O O O Nb Nb O O Nb O Nb O O Nb O Nb O O Nb Nb O O O O O O O Sr O Sr Sr O Sr O O O O O O O Nb Nb O O Nb O Nb O O Nb O Nb O O Nb Nb O O O O O O O Sr O Sr S Cu S Sb Sb S Cu S S Cu S Sb Sb S Cu S S Cu S Sb Sb S Cu S S Cu S Sb Sb S Cu S S Cu S Sb Sb S Cu S S Cu S Sb Sb S Cu S S Cu S Sb Sb S Cu S S Cu S Sb Sb S Cu S S Cu S Sb Sb S Cu S S Cu S Sb Sb S Cu S S Cu S Sb Sb S Cu S S Cu S Sb Sb S Cu S S Cu S Sb Sb S Cu S S Cu S Sb Sb S Cu S S Cu S Sb Sb S Cu S S Cu S Sb Sb S Cu S", "substrate_atoms": 144, "positions_from_the_learned_potential_A": [[1.99, 1.76, 7.0], [3.6, 5.96, 6.98], [2.03, 7.79, 7.23], [0.42, 5.97, 6.98], [2.04, 10.53, 7.47], [3.7, 3.14, 7.85], [0.28, 3.14, 7.85], [4.09, 8.83, 8.18], [7.66, 8.84, 8.16], [5.85, 4.94, 8.52], [3.83, 10.87, 8.26], [0.08, 10.88, 8.26], [0.35, 0.37, 8.09], [3.62, 0.39, 8.12], [0.11, 4.96, 8.4], [5.86, 10.97, 8.04], [3.9, 4.95, 8.41], [5.85, 1.67, 9.14], [2.0, 5.09, 9.12], [4.05, 1.98, 9.62], [2.01, 8.25, 9.78], [0.03, 1.98, 9.64], [4.23, 6.47, 9.94], [7.48, 6.47, 9.94], [0.08, 8.26, 10.01], [4.04, 8.27, 10.02], [1.98, 1.92, 9.7], [0.31, 10.64, 10.05], [3.67, 10.63, 10.05], [7.54, 3.65, 10.41], [4.16, 3.65, 10.4], [5.86, 8.83, 10.39], [7.41, 0.94, 11.23], [5.85, 11.29, 11.28], [4.22, 0.96, 11.23], [5.85, 5.15, 11.51], [2.0, 4.28, 11.55], [3.57, 8.56, 11.97], [2.01, 10.66, 11.98], [0.43, 8.57, 11.97], [1.95, 0.75, 12.72], [3.65, 5.72, 12.85], [0.33, 5.72, 12.85], [4.2, 11.38, 13.11], [7.53, 11.38, 13.11], [5.83, 7.37, 13.18], [3.71, 1.16, 13.19], [7.64, 1.19, 13.22], [0.43, 3.02, 13.31], [3.5, 3.03, 13.34], [7.68, 7.5, 13.49], [5.8, 1.37, 13.51], [3.75, 7.51, 13.53], [5.84, 4.39, 14.01], [1.98, 7.64, 14.14], [4.08, 4.53, 14.61], [2.03, 10.66, 14.64], [0.15, 4.53, 14.66], [4.32, 9.01, 14.81], [7.39, 9.01, 14.84], [0.18, 10.84, 14.93], [4.11, 10.87, 14.96], [1.99, 4.66, 14.97], [0.3, 0.66, 15.03], [3.62, 0.66, 15.04], [7.49, 6.31, 15.29], [4.17, 6.32, 15.3], [5.88, 11.28, 15.43], [7.36, 3.52, 16.19], [5.8, 1.4, 16.2], [4.29, 3.55, 16.21], [5.84, 7.75, 16.55], [1.99, 6.81, 16.58], [3.54, 11.02, 16.92], [1.95, 0.82, 16.93], [0.46, 11.04, 16.94], [1.95, 3.28, 17.7], [3.65, 8.24, 17.83], [0.33, 8.25, 17.84], [4.14, 1.57, 18.09], [7.46, 1.57, 18.1], [5.83, 9.9, 18.16], [3.71, 3.69, 18.17], [7.64, 3.72, 18.2], [0.43, 5.55, 18.29], [3.5, 5.56, 18.32], [7.68, 10.03, 18.47], [5.8, 3.9, 18.49], [3.75, 10.04, 18.51], [5.84, 6.92, 18.99], [1.98, 10.17, 19.12], [4.08, 7.06, 19.59], [1.96, 0.85, 19.62], [0.15, 7.06, 19.64], [4.32, 11.53, 19.79], [7.39, 11.54, 19.82], [0.11, 1.03, 19.91], [4.04, 1.06, 19.94], [1.99, 7.19, 19.95], [0.3, 3.19, 20.01], [3.62, 3.19, 20.02], [7.49, 8.84, 20.27], [4.17, 8.85, 20.28], [5.81, 1.47, 20.41], [7.39, 5.99, 21.15], [5.81, 3.9, 21.17], [4.26, 6.0, 21.16], [5.82, 10.31, 21.56], [1.98, 9.4, 21.59], [3.52, 1.26, 21.89], [1.96, 3.27, 21.86], [0.36, 1.27, 21.89], [1.96, 5.74, 22.73], [3.66, 10.88, 22.75], [0.29, 10.87, 22.74], [4.11, 3.95, 23.1], [7.53, 3.94, 23.11], [5.78, 0.28, 23.31], [3.79, 6.29, 23.12], [0.06, 6.3, 23.13], [0.37, 8.1, 23.19], [3.57, 8.1, 23.19], [7.67, 0.24, 23.47], [5.81, 6.31, 23.34], [3.68, 0.25, 23.51], [5.82, 9.44, 23.99], [1.91, 0.52, 23.99], [3.98, 9.62, 24.66], [1.96, 3.59, 25.14], [0.07, 9.62, 24.68], [4.15, 1.83, 24.93], [7.41, 1.83, 24.95], [0.03, 3.68, 24.9], [3.96, 3.69, 24.9], [1.99, 9.64, 24.68], [0.18, 5.74, 24.95], [3.73, 5.75, 24.94], [7.49, 11.4, 25.22], [4.18, 11.41, 25.21], [5.8, 4.01, 25.6], [7.42, 8.62, 26.17], [5.81, 6.68, 25.99], [4.23, 8.63, 26.17], [5.77, 0.52, 26.25], [0.01, 1.89, 54.46], [7.75, 12.12, 53.68], [1.98, 11.05, 53.69], [1.94, 2.57, 52.92], [7.74, 12.15, 50.94], [7.7, 3.6, 50.45], [1.94, 2.85, 49.47], [1.92, 0.55, 49.38], [1.93, 3.63, 47.32], [1.99, 12.1, 47.22], [7.69, 0.55, 46.2], [7.69, 2.98, 45.7], [1.98, 11.9, 43.92], [1.93, 1.99, 43.43], [7.69, 2.77, 42.4], [7.75, 11.25, 42.3], [0.01, 1.99, 40.25], [7.74, 12.03, 40.15], [1.98, 11.24, 39.13], [1.94, 2.64, 38.63], [7.75, 12.23, 36.85], [7.7, 3.64, 36.35], [1.94, 2.85, 35.32], [1.92, 0.55, 35.23], [1.93, 3.63, 33.17], [1.99, 12.1, 33.07], [0.01, 0.55, 32.11], [0.02, 2.92, 31.61], [2.0, 11.92, 29.66], [1.93, 1.77, 28.59], [0.04, 2.87, 28.85], [7.68, 11.16, 28.27], [0.05, 8.06, 54.46], [7.71, 5.95, 53.68], [1.95, 4.88, 53.69], [1.98, 8.74, 52.92], [7.71, 5.98, 50.94], [7.74, 9.77, 50.45], [1.97, 9.02, 49.47], [1.95, 6.72, 49.38], [1.96, 9.8, 47.32], [1.95, 5.93, 47.22], [7.72, 6.72, 46.2], [7.72, 9.15, 45.7], [1.95, 5.73, 43.92], [1.96, 8.16, 43.43], [7.73, 8.94, 42.4], [7.72, 5.08, 42.3], [0.05, 8.16, 40.25], [7.71, 5.86, 40.15], [1.94, 5.07, 39.13], [1.97, 8.81, 38.63], [7.72, 6.06, 36.85], [7.74, 9.81, 36.35], [1.97, 9.02, 35.32], [1.95, 6.72, 35.23], [1.96, 9.8, 33.17], [1.95, 5.93, 33.07], [7.72, 6.7, 32.08], [7.73, 9.1, 31.55], [1.97, 5.77, 29.68], [1.97, 8.14, 29.1], [7.73, 8.85, 28.11], [7.69, 5.01, 28.16], [3.86, 1.89, 54.46], [3.9, 12.12, 53.68], [5.82, 11.05, 53.69], [5.79, 2.57, 52.92], [3.9, 12.15, 50.94], [3.86, 3.6, 50.45], [5.78, 2.85, 49.47], [5.76, 0.55, 49.38], [5.77, 3.63, 47.32], [5.83, 12.1, 47.22], [3.84, 0.55, 46.2], [3.85, 2.98, 45.7], [5.83, 11.9, 43.92], [5.77, 1.99, 43.43], [3.85, 2.77, 42.4], [3.91, 11.25, 42.3], [3.86, 1.99, 40.25], [3.9, 12.03, 40.15], [5.82, 11.24, 39.13], [5.78, 2.64, 38.63], [3.91, 12.23, 36.85], [3.86, 3.64, 36.35], [5.78, 2.85, 35.32], [5.76, 0.55, 35.23], [5.77, 3.63, 33.17], [5.83, 12.1, 33.07], [3.83, 0.56, 32.11], [3.83, 2.93, 31.6], [5.84, 11.77, 29.89], [5.77, 1.8, 29.07], [3.82, 2.87, 28.84], [3.98, 11.16, 28.27], [3.89, 8.06, 54.46], [3.87, 5.95, 53.68], [5.79, 4.88, 53.69], [5.82, 8.74, 52.92], [3.87, 5.98, 50.94], [3.89, 9.77, 50.45], [5.82, 9.02, 49.47], [5.79, 6.72, 49.38], [5.81, 9.8, 47.32], [5.8, 5.93, 47.22], [3.88, 6.72, 46.2], [3.88, 9.15, 45.7], [5.79, 5.73, 43.92], [5.81, 8.16, 43.43], [3.88, 8.94, 42.4], [3.87, 5.08, 42.3], [3.89, 8.16, 40.25], [3.87, 5.86, 40.15], [5.79, 5.07, 39.13], [5.82, 8.81, 38.63], [3.87, 6.06, 36.85], [3.89, 9.81, 36.35], [5.82, 9.02, 35.32], [5.79, 6.72, 35.23], [5.81, 9.8, 33.17], [5.8, 5.93, 33.07], [3.87, 6.7, 32.08], [3.88, 9.1, 31.55], [5.81, 5.7, 29.81], [5.81, 8.05, 29.17], [3.89, 8.85, 28.12], [3.91, 5.01, 28.16]], "relaxed_positions_A": [[1.99, 1.76, 7.0], [3.6, 5.96, 6.98], [2.03, 7.79, 7.23], [0.42, 5.97, 6.98], [2.04, 10.53, 7.47], [3.7, 3.14, 7.85], [0.28, 3.14, 7.85], [4.09, 8.83, 8.18], [7.66, 8.84, 8.16], [5.85, 4.94, 8.52], [3.83, 10.87, 8.26], [0.08, 10.88, 8.26], [0.35, 0.37, 8.09], [3.62, 0.39, 8.12], [0.11, 4.96, 8.4], [5.86, 10.97, 8.04], [3.9, 4.95, 8.41], [5.85, 1.67, 9.14], [2.0, 5.09, 9.12], [4.05, 1.98, 9.62], [2.01, 8.25, 9.78], [0.03, 1.98, 9.64], [4.23, 6.47, 9.94], [7.48, 6.47, 9.94], [0.08, 8.26, 10.01], [4.04, 8.27, 10.02], [1.98, 1.92, 9.7], [0.31, 10.64, 10.05], [3.67, 10.63, 10.05], [7.54, 3.65, 10.41], [4.16, 3.65, 10.4], [5.86, 8.83, 10.39], [7.41, 0.94, 11.23], [5.85, 11.29, 11.28], [4.22, 0.96, 11.23], [5.85, 5.15, 11.51], [2.0, 4.28, 11.55], [3.57, 8.56, 11.97], [2.01, 10.66, 11.98], [0.43, 8.57, 11.97], [1.95, 0.75, 12.72], [3.65, 5.72, 12.85], [0.33, 5.72, 12.85], [4.2, 11.38, 13.11], [7.53, 11.38, 13.11], [5.83, 7.37, 13.18], [3.71, 1.16, 13.19], [7.64, 1.19, 13.22], [0.43, 3.02, 13.31], [3.5, 3.03, 13.34], [7.68, 7.5, 13.49], [5.8, 1.37, 13.51], [3.75, 7.51, 13.53], [5.84, 4.39, 14.01], [1.98, 7.64, 14.14], [4.08, 4.53, 14.61], [2.03, 10.66, 14.64], [0.15, 4.53, 14.66], [4.32, 9.01, 14.81], [7.39, 9.01, 14.84], [0.18, 10.84, 14.93], [4.11, 10.87, 14.96], [1.99, 4.66, 14.97], [0.3, 0.66, 15.03], [3.62, 0.66, 15.04], [7.49, 6.31, 15.29], [4.17, 6.32, 15.3], [5.88, 11.28, 15.43], [7.36, 3.52, 16.19], [5.8, 1.4, 16.2], [4.29, 3.55, 16.21], [5.84, 7.75, 16.55], [1.99, 6.81, 16.58], [3.54, 11.02, 16.92], [1.95, 0.82, 16.93], [0.46, 11.04, 16.94], [1.95, 3.28, 17.7], [3.65, 8.24, 17.83], [0.33, 8.25, 17.84], [4.14, 1.57, 18.09], [7.46, 1.57, 18.1], [5.83, 9.9, 18.16], [3.71, 3.69, 18.17], [7.64, 3.72, 18.2], [0.43, 5.55, 18.29], [3.5, 5.56, 18.32], [7.68, 10.03, 18.47], [5.8, 3.9, 18.49], [3.75, 10.04, 18.51], [5.84, 6.92, 18.99], [1.98, 10.17, 19.12], [4.08, 7.06, 19.59], [1.96, 0.85, 19.62], [0.15, 7.06, 19.64], [4.32, 11.53, 19.79], [7.39, 11.54, 19.82], [0.11, 1.03, 19.91], [4.04, 1.06, 19.94], [1.99, 7.19, 19.95], [0.3, 3.19, 20.01], [3.62, 3.19, 20.02], [7.49, 8.84, 20.27], [4.17, 8.85, 20.28], [5.81, 1.47, 20.41], [7.39, 6.0, 21.16], [5.81, 3.9, 21.17], [4.26, 6.01, 21.16], [5.83, 10.28, 21.58], [1.98, 9.42, 21.6], [3.51, 1.25, 21.89], [1.96, 3.31, 21.84], [0.37, 1.27, 21.9], [1.96, 5.77, 22.73], [3.67, 10.87, 22.77], [0.29, 10.87, 22.76], [4.1, 3.97, 23.1], [7.53, 3.96, 23.11], [5.78, 0.27, 23.31], [3.79, 6.3, 23.13], [0.06, 6.3, 23.14], [0.37, 8.1, 23.21], [3.58, 8.11, 23.21], [7.68, 0.25, 23.47], [5.81, 6.33, 23.35], [3.68, 0.26, 23.52], [5.82, 9.43, 24.03], [1.91, 0.51, 24.01], [3.96, 9.64, 24.68], [1.96, 3.59, 25.16], [0.06, 9.63, 24.69], [4.16, 1.84, 24.89], [7.4, 1.84, 24.91], [0.02, 3.69, 24.9], [3.94, 3.7, 24.9], [1.99, 9.66, 24.67], [0.18, 5.74, 24.97], [3.74, 5.75, 24.96], [7.49, 11.41, 25.23], [4.19, 11.42, 25.23], [5.8, 3.99, 25.62], [7.44, 8.62, 26.19], [5.81, 6.71, 26.0], [4.21, 8.63, 26.2], [5.77, 0.55, 26.23], [0.02, 1.85, 54.53], [7.75, 12.09, 53.75], [1.98, 11.02, 53.76], [1.95, 2.54, 52.99], [7.75, 12.11, 51.01], [7.71, 3.56, 50.52], [1.94, 2.82, 49.54], [1.92, 0.51, 49.44], [1.93, 3.6, 47.39], [1.99, 12.07, 47.29], [7.69, 0.52, 46.27], [7.69, 2.94, 45.77], [1.99, 11.87, 43.99], [1.93, 1.95, 43.49], [7.7, 2.74, 42.47], [7.75, 11.21, 42.37], [0.02, 1.96, 40.32], [7.75, 12.0, 40.22], [1.98, 11.2, 39.2], [1.94, 2.61, 38.7], [7.75, 12.2, 36.91], [7.71, 3.6, 36.41], [1.94, 2.82, 35.39], [1.92, 0.51, 35.29], [1.93, 3.6, 33.24], [1.99, 12.07, 33.14], [0.01, 0.52, 32.15], [0.02, 2.9, 31.66], [2.0, 11.92, 29.72], [1.93, 1.83, 28.75], [0.03, 2.92, 28.94], [7.69, 11.2, 28.27], [0.05, 8.02, 54.53], [7.72, 5.92, 53.75], [1.95, 4.85, 53.76], [1.98, 8.71, 52.99], [7.71, 5.94, 51.01], [7.74, 9.73, 50.52], [1.97, 8.98, 49.54], [1.95, 6.68, 49.44], [1.97, 9.77, 47.39], [1.96, 5.9, 47.29], [7.73, 6.69, 46.27], [7.73, 9.11, 45.77], [1.95, 5.7, 43.99], [1.97, 8.12, 43.49], [7.73, 8.91, 42.47], [7.72, 5.04, 42.37], [0.05, 8.13, 40.32], [7.71, 5.83, 40.22], [1.95, 5.03, 39.2], [1.98, 8.78, 38.7], [7.72, 6.03, 36.91], [7.74, 9.77, 36.41], [1.97, 8.98, 35.39], [1.95, 6.68, 35.29], [1.97, 9.77, 33.24], [1.96, 5.9, 33.14], [7.73, 6.67, 32.13], [7.73, 9.06, 31.6], [1.96, 5.81, 29.7], [1.97, 8.18, 29.14], [7.73, 8.93, 28.12], [7.69, 5.04, 28.2], [3.86, 1.85, 54.53], [3.91, 12.09, 53.75], [5.83, 11.02, 53.76], [5.79, 2.54, 52.99], [3.9, 12.11, 51.01], [3.86, 3.56, 50.52], [5.78, 2.82, 49.54], [5.76, 0.51, 49.44], [5.78, 3.6, 47.39], [5.84, 12.07, 47.29], [3.85, 0.52, 46.27], [3.85, 2.94, 45.77], [5.83, 11.87, 43.99], [5.78, 1.95, 43.49], [3.85, 2.74, 42.47], [3.91, 11.21, 42.37], [3.86, 1.96, 40.32], [3.9, 12.0, 40.22], [5.83, 11.2, 39.2], [5.79, 2.61, 38.7], [3.91, 12.2, 36.91], [3.86, 3.6, 36.41], [5.78, 2.82, 35.39], [5.76, 0.51, 35.29], [5.78, 3.6, 33.24], [5.84, 12.07, 33.14], [3.84, 0.52, 32.15], [3.84, 2.9, 31.66], [5.84, 11.79, 29.91], [5.77, 1.83, 29.09], [3.84, 2.92, 28.94], [3.98, 11.2, 28.27], [3.9, 8.02, 54.53], [3.87, 5.92, 53.75], [5.79, 4.85, 53.76], [5.82, 8.71, 52.99], [3.87, 5.94, 51.01], [3.9, 9.73, 50.52], [5.82, 8.98, 49.54], [5.8, 6.68, 49.44], [5.81, 9.77, 47.39], [5.8, 5.9, 47.29], [3.88, 6.69, 46.27], [3.88, 9.11, 45.77], [5.8, 5.7, 43.99], [5.81, 8.12, 43.49], [3.89, 8.91, 42.47], [3.88, 5.04, 42.37], [3.89, 8.13, 40.32], [3.87, 5.83, 40.22], [5.79, 5.03, 39.2], [5.82, 8.78, 38.7], [3.88, 6.03, 36.91], [3.9, 9.77, 36.41], [5.82, 8.98, 35.39], [5.8, 6.68, 35.29], [5.81, 9.77, 33.24], [5.8, 5.9, 33.14], [3.88, 6.67, 32.13], [3.88, 9.06, 31.59], [5.8, 5.74, 29.85], [5.81, 8.09, 29.21], [3.89, 8.93, 28.12], [3.91, 5.04, 28.2]], "largest_force_eV_per_A": 0.059}, "notes_on_the_results": {"warnings": ["SrNb₂O₆'s bare levels, and so the dipole, are those of its partly filled plane, and may be far from a real surface's. So may the line-up, where the crystals hardly bond."]}, "run_times": ["structure search with the learned potential PET-MAD and D3 (272 atoms): 698 s on 16 vCPUs (Intel Xeon).", "r²SCAN+rVV10 potentials and edges of a bulk crystal in our DFT code, 2 runs (16 to 36 atoms): 7 to 17 s each on 16 vCPUs (AMD EPYC).", "HSE06 band edges of a bulk crystal in our DFT code (36 atoms): 12 s on 60 vCPUs (AMD EPYC).", "HSE06 band edges of a bulk crystal in our DFT code (16 atoms): 11 s on 16 vCPUs (AMD EPYC).", "r²SCAN+rVV10 relaxation of a slab in our DFT code, 7 runs (128 to 272 atoms): 158 to 3,576 s each on 16 vCPUs (AMD EPYC, Intel Xeon).", "r²SCAN+rVV10 single point of a slab in our DFT code, 3 runs (272 atoms): 327 to 652 s each on 60 vCPUs (AMD EPYC, Intel Xeon).", "r²SCAN+rVV10 single point of a slab in our DFT code, 4 runs (128 to 144 atoms): 104 to 236 s each on 16 vCPUs (AMD EPYC, Intel Xeon)."]}